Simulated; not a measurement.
{"series": "Adsorption of CH4 on α-Al₂O₃(0001)", "what_changes": "how the surface is ended", "about": "These values are gathered from the members' own records, and the series may have further members that aren't given here. A pair of members is compared in the methods that have both. The methods disagree on it if two put it in opposite orders, each by more than any stated margin, and it's otherwise too close to tell if one is within that margin. Signs are counted likewise. A percentage is null where the mean size is within the margin. Agreement between methods doesn't show that they're right.", "quantities": [{"quantity": "adsorption energy, in eV", "methods_and_checks": ["Plane-wave PAW DFT, with one adsorbate in a periodic slab's cell. A learned potential proposed the poses, r²SCAN+rVV10 relaxed the best, and the other functionals took its lowest structure, which they relaxed again on metals and left as it was elsewhere, so another form may be lower in them. Each value is for the lowest structure found in which the adsorbate stays whole, counted from the clean slab and the free adsorbate, and is negative for binding. A member that reacted in every start, or in effect in its lowest structure, is missing. Reactions weren't searched for and no barrier was calculated, so a member with no remark on a lower product may be only metastable too. Members can also differ in their cell, as each one's coverage shows, and unlike surfaces in their slab's thickness and in how fully they're ended."], "members": [{"member": "bare α-Al₂O₃(0001)", "note": "0.7 per nm²; C partly bonded to the surface's Al at 2.38 Å", "r²SCAN+rVV10": -0.38, "rev-vdW-DF2": -0.29, "RPBE-D3": -0.26, "HSE06-D3": -0.4, "ωB97M-V": -0.37}, {"member": "chlorinated α-Al₂O₃(0001), with 5.1 terminal Cl and 5.1 bridging OH per nm²", "note": "0.7 per nm²; no bond to the surface; its class is unchecked against measurements", "r²SCAN+rVV10": -0.08, "rev-vdW-DF2": -0.08, "RPBE-D3": -0.11, "HSE06-D3": -0.11, "ωB97M-V": -0.09}, {"member": "fluorinated α-Al₂O₃(0001), with 15.3 bridging F per nm²", "note": "0.7 per nm²; no bond to the surface; its class is unchecked against measurements", "r²SCAN+rVV10": -0.11, "rev-vdW-DF2": -0.1, "RPBE-D3": -0.13, "HSE06-D3": -0.14, "ωB97M-V": -0.12}, {"member": "fluorinated α-Al₂O₃(0001), with 5.1 terminal F and 5.1 bridging F per nm²", "note": "0.7 per nm²; no bond to the surface; its class is unchecked against measurements", "r²SCAN+rVV10": -0.15, "rev-vdW-DF2": -0.08, "RPBE-D3": -0.11, "HSE06-D3": -0.13, "ωB97M-V": -0.14}, {"member": "hydroxylated α-Al₂O₃(0001), with 15.3 bridging OH per nm²", "note": "0.7 per nm²; no bond to the surface; its class is unchecked against measurements", "r²SCAN+rVV10": -0.17, "rev-vdW-DF2": -0.15, "RPBE-D3": -0.2, "HSE06-D3": -0.19, "ωB97M-V": -0.18}, {"member": "hydroxylated α-Al₂O₃(0001), with 5.1 terminal OH and 5.1 bridging OH per nm²", "note": "0.7 per nm²; no bond to the surface; its class is unchecked against measurements", "r²SCAN+rVV10": -0.16, "rev-vdW-DF2": -0.14, "RPBE-D3": -0.18, "HSE06-D3": -0.18, "ωB97M-V": -0.16}], "agreement": {"margin": 0.05, "all methods": {"on_each_member's_sign": {"agree": 6, "disagree": 0}, "on_each_pair's_order": {"agree": 7, "disagree": 0, "too_close_to_tell": 8}}, "rev-vdW-DF2 against r²SCAN+rVV10": {"on_each_member's_sign": {"agree": 6, "disagree": 0}, "on_each_pair's_order": {"agree": 7, "disagree": 0, "too_close_to_tell": 8}, "mean_difference": 0.035, "mean_absolute_difference_as_percent_of_the_mean_size": 20.0, "mean_absolute_difference_in_changes_between_members_as_percent_of_their_mean_size": 37.3}, "RPBE-D3 against r²SCAN+rVV10": {"on_each_member's_sign": {"agree": 6, "disagree": 0}, "on_each_pair's_order": {"agree": 8, "disagree": 0, "too_close_to_tell": 7}, "mean_difference": 0.01, "mean_absolute_difference_as_percent_of_the_mean_size": 24.8, "mean_absolute_difference_in_changes_between_members_as_percent_of_their_mean_size": 56.8}, "HSE06-D3 against r²SCAN+rVV10": {"on_each_member's_sign": {"agree": 6, "disagree": 0}, "on_each_pair's_order": {"agree": 7, "disagree": 0, "too_close_to_tell": 8}, "mean_difference": -0.0167, "mean_absolute_difference_as_percent_of_the_mean_size": 13.3, "mean_absolute_difference_in_changes_between_members_as_percent_of_their_mean_size": 16.6}, "ωB97M-V against r²SCAN+rVV10": {"on_each_member's_sign": {"agree": 6, "disagree": 0}, "on_each_pair's_order": {"agree": 8, "disagree": 0, "too_close_to_tell": 7}, "mean_difference": -0.00167, "mean_absolute_difference_as_percent_of_the_mean_size": 4.8, "mean_absolute_difference_in_changes_between_members_as_percent_of_their_mean_size": 10.1}}}]}